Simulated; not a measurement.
{"property": "ideal shear strength", "host": "Ge3N4", "host_structure": "β-Si3N4-type", "load": "shear on (0 0 0 1) along [-1 2 -1 0]", "series": ["Ideal strengths of β-Si3N4-type Ge3N4", "The ideal strength of β-Si3N4-type crystals in shear on (0 0 0 1) along [-1 2 -1 0]"], "definition": "The crystal's (0 0 0 1) planes, whose normal is z, are sheared evenly towards [-1 2 -1 0], which is x, with its atoms and the other five stresses relaxed. The ideal strength is the first peak of the true stress against the engineering strain, along a path that keeps the cell's periodicity and the symmetry that the load leaves. It is an upper bound for a crystal with no defects, and real ones usually fail far below it.", "method": "r²SCAN, PBEsol and RPBE each relaxed the crystal and followed its own path, in VASP 6.6.1 (a patched build), in a cell of 14 atoms with 120 k-points and Gaussian smearing of 0.07 eV. All values are from plane waves to 600 eV and the PAW datasets Ge_d_GW and N_GW_new. Stresses were corrected for the basis's Pulay stress. An optimiser of ours relaxed whatever the load's symmetry leaves free, until what was left should change the stress by about 1% or 0.02 GPa, though a point, even the peak, can be some 6% high where the crystal is about to give way. The highest point was then nudged, within that symmetry, and relaxed again more tightly. A fall of under 2% or 0.03 GPa isn't counted as a peak. The peak is the highest calculated point, so its strain can be off by half a step, and its stress can be about 2% low. HSE06 is a single point at r²SCAN's peak, on 20 k-points. Its stress is the slope of its energy along that path, with r²SCAN's change to the finer mesh added, so it only estimates its own peak. The runs had no spin. r²SCAN's path was tested near its highest stress, and further back if it was unstable there. The test took the phonons by finite displacements (Phonopy), at Γ alone, and long waves in every direction from the elastic constants under that stress. It misses instabilities at other wavevectors, and any that has healed by that strain. Wavevectors are in the conventional cell's reciprocal vectors. Gaps are those on the k-mesh. There is no spin–orbit coupling, zero-point motion or temperature.", "known_errors": "On the cases calculated so far, the main method missed its check against published measurements, most of them taken from abstracts or at second hand: a crystal's lowest limit in shear differed from the stress at an indenter's first pop-in by 38% (1.9 GPa) at the median of 22 crystals, and was the higher in 12, and the order was right in 83% of the pairs whose measurements differ by over 30%. In a sample of cases, a finer k-mesh with less smearing moved most peaks by under 1%, but several metals' by up to 7%. Where a curve pauses, the mesh can also decide whether that pause counts as the first peak, and so change the value severalfold. Single points in a second code, our DFT code, on the same structures gave most peak stresses within 2%, and all over 1 GPa within 6%. Where PBEsol's peak was estimated in the same way as HSE06's, as a test, it missed that functional's own by 1% at the median, but by over 10% in a few cases.", "peak_stress_GPa": {"r2SCAN": 15.8, "PBEsol": 12.8, "RPBE": 13.5, "HSE06": 17.7}, "agreement": "The methods span 4.9 GPa, or 33% of their mean size.", "strain_at_the_peak_percent": {"r2SCAN": 24.9, "PBEsol": 22.8, "RPBE": 23.6}, "how_the_path_ends": {"r2SCAN": "The stress falls steeply or the crystal gives way between the peak and a strain of 25.4%.", "PBEsol and RPBE": "The stress passes through a smooth peak."}, "earlier_instability": "In r²SCAN no tested phonon or long wave is clearly unstable at a strain of 24.5%, where the stress is 100% of its highest.", "peak_stress_over_modulus_under_this_load_r2SCAN": 0.22, "unstrained_crystal": {"space_group": "P6_3/m (176)", "conventional_cell_to_which_the_indices_refer": {"r2SCAN": {"a_ang": 8.057, "c_ang": 3.087, "gamma": 120.0}, "PBEsol": {"a_ang": 8.053, "c_ang": 3.083, "gamma": 120.0}, "RPBE": {"a_ang": 8.175, "c_ang": 3.131, "gamma": 120.0}}, "modulus_under_this_load_from_the_elastic_constants_r2SCAN_GPa": 72, "the_same_from_a_parabola_through_the_path's_first_three_points_r2SCAN_GPa": 69, "structure_r2SCAN": {"cell_ang": [[-4.029, -6.978, 0.0], [8.057, 0.0, 0.0], [0.0, 0.0, 3.087]], "atoms_ang": ["Ge 5.469 -1.188 0.772", "Ge 2.323 -1.647 0.772", "Ge 4.294 -4.143 0.772", "Ge -1.441 -5.790 2.316", "Ge 1.706 -5.331 2.316", "Ge -0.265 -2.835 2.316", "N -1.114 -2.305 0.772", "N -1.475 -6.790 0.772", "N 2.590 -4.860 0.772", "N 5.143 -4.673 2.316", "N 5.504 -0.188 2.316", "N 1.439 -2.118 2.316", "N 4.029 -2.326 0.772", "N 0.000 -4.652 2.316"]}}, "path_r2SCAN": {"columns": ["strain_percent", "stress_GPa", "energy_meV_per_atom", "volume_change_percent", "strain_along_z_percent", "the_Ge–N_bond_that_stretches_most_ang", "gap_eV"], "rows": ["0.0 | 0.0 | 0.0 | 0.0 | 0.0 | 1.836 | 2.56", "1.4 | 0.98 | 0.5 | 0.0 | 0.0 | 1.836 | 2.55", "3.5 | 2.49 | 3.3 | 0.0 | -0.1 | 1.837 | 2.55", "7.0 | 4.89 | 13.4 | -0.2 | -0.3 | 1.839 | 2.52", "10.5 | 7.24 | 29.9 | -0.4 | -0.5 | 1.841 | 2.47", "14.0 | 9.52 | 52.8 | -0.7 | -0.9 | 1.847 | 2.38", "17.5 | 11.7 | 81.9 | -1.2 | -1.4 | 1.855 | 2.24", "21.0 | 13.8 | 117.5 | -1.9 | -2.0 | 1.867 | 2.08", "24.5 | 15.8 | 159.5 | -2.8 | -2.8 | 1.893 | 1.8", "24.9 | 15.8 | 165.4 | -3.0 | -3.0 | 1.903 | 1.75"]}, "tests_of_stability_r2SCAN": {"columns": ["strain_percent", "lowest_phonon", "stiffness_of_the_softest_long_wave_GPa"], "rows": ["24.5 | 2.71 THz at Γ | 14.6"]}, "path_PBEsol_strain_percent_and_stress_GPa": "0.0 0.0; 1.4 0.93; 3.5 2.29; 7.0 4.51; 10.5 6.62; 14.0 8.62; 17.5 10.5; 21.0 12.2; 22.8 12.8; 23.2 12.7", "path_RPBE_strain_percent_and_stress_GPa": "0.0 0.0; 1.4 0.94; 3.5 2.31; 7.0 4.57; 10.5 6.73; 14.0 8.79; 17.5 10.8; 21.0 12.5; 22.8 13.3; 23.6 13.5; 24.1 13.4", "at_the_highest_stress_r2SCAN": {"space_group": "P-1 (2)", "stresses_xx_yy_zz_yz_xz_xy_GPa_tension_positive": [0.02, 0.02, 0.02, 0.0, 15.8, 0.0], "bonds_in_the_cell_with_their_lengths_unstrained_and_here_ang": ["2 Ge–N: 1.84 to 1.90", "2 Ge–N: 1.84 to 1.89", "2 Ge–N: 1.84 to 1.88", "2 Ge–N: 1.84 to 1.87", "2 Ge–N: 1.84 to 1.86", "4 Ge–N: 1.84 to 1.85", "2 Ge–N: 1.85 to 1.84", "4 Ge–N: 1.85 to 1.83", "4 Ge–N: 1.84 to 1.82"], "structure": {"cell_ang": [[-3.893, -7.148, 0.0], [7.871, 0.0, 0.0], [0.77, 0.056, 2.993]], "atoms_ang": ["Ge 5.676 -1.184 1.117", "Ge 2.480 -1.685 0.552", "Ge 4.368 -4.171 0.569", "Ge -0.928 -5.908 1.877", "Ge 2.268 -5.408 2.441", "Ge 0.380 -2.921 2.425", "N -0.775 -2.345 1.097", "N -1.430 -7.002 0.440", "N 2.671 -4.859 0.751", "N 5.523 -4.747 1.896", "N 6.178 -0.090 2.554", "N 2.077 -2.234 2.242", "N 4.256 -2.312 0.540", "N 0.492 -4.780 2.454"]}}, "gaps_there_on_HSE06's_mesh_eV": {"HSE06": 2.76, "r2SCAN": 1.75}, "run_times": ["r²SCAN relaxation of the crystal, in VASP (14 atoms): 576 s on 32 vCPUs (AMD EPYC).", "r²SCAN relaxations along the path, in VASP, 4 runs (14 atoms): 730 to 1,838 s each on 32 vCPUs (AMD EPYC).", "HSE06 single point at the peak, in VASP (14 atoms): 945 s on 32 vCPUs (Intel Xeon).", "r²SCAN single point at the peak, in VASP (14 atoms): 42 s on 32 vCPUs (AMD EPYC).", "r²SCAN phonons and stiffness of the unstrained crystal, in VASP (28 atoms): 2,872 s on 32 vCPUs (AMD EPYC).", "r²SCAN phonons and stiffness of the strained crystal, in VASP (14 atoms): 3,853 s on 32 vCPUs (Intel Xeon).", "PBEsol relaxation of the crystal, in VASP (14 atoms): 115 s on 32 vCPUs (AMD EPYC).", "PBEsol relaxations along the path, in VASP, 2 runs (14 atoms): 1,039 to 1,437 s each on 32 vCPUs (AMD EPYC).", "RPBE relaxation of the crystal, in VASP (14 atoms): 133 s on 32 vCPUs (AMD EPYC).", "RPBE relaxations along the path, in VASP, 2 runs (14 atoms): 759 to 1,737 s each on 32 vCPUs (AMD EPYC)."]}